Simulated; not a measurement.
{"series": "The 180° wall on (21-30), an IDB* with a kink every 2½ cells, whose step moves those kinks, in AlN, with Sc in place of Al paired with a vacancy of N, with a charge of +1, at (0.333, 0.667, 0) and (−0.333, 0.333, 0) of the non-polar parent's cell", "what_changes": "the cell's width", "about": "These values are gathered from the members' own records, and the series may have further members that aren't given here. A pair of members is compared in the methods that have both. The methods disagree on it if two put it in opposite orders, each by more than any stated margin, and it's otherwise too close to tell if one is within that margin. Signs are counted likewise. A percentage is null where the mean size is within the margin. Agreement between methods doesn't show that they're right.", "quantities": [{"quantity": "the defect's binding energy to the wall, in eV", "methods_and_checks": ["Plane-wave PAW DFT at 0 K in the DFT code. The structures are r²SCAN+rVV10's, and the other methods are single points on those, scaled to their own lattices. No measured binding energy was found. In cells of 1.5 to 2.25 times the area, those of 54 cases in wurtzites changed on average by 7% of their mean size (one more took another form), three in PbTiO₃ by 27% and nine in HfO₂ by 23%."], "members": [{"member": "one defect to 82 Å²", "r²SCAN+rVV10": 0.326, "r²SCAN": 0.312, "PBEsol": 0.318, "LDA": 0.331, "HSE06": 0.318}, {"member": "one defect to 123 Å²", "r²SCAN+rVV10": 0.36, "r²SCAN": 0.345, "PBEsol": 0.351, "LDA": 0.365, "HSE06": 0.375}], "agreement": {"margin": 0.02, "all methods": {"on_each_member's_sign": {"agree": 2, "disagree": 0}, "on_each_pair's_order": {"agree": 1, "disagree": 0}}, "r²SCAN against r²SCAN+rVV10": {"on_each_member's_sign": {"agree": 2, "disagree": 0}, "on_each_pair's_order": {"agree": 1, "disagree": 0}, "mean_difference": -0.0145, "mean_absolute_difference_as_percent_of_the_mean_size": 4.2, "mean_absolute_difference_in_changes_between_members_as_percent_of_their_mean_size": 2.9}, "PBEsol against r²SCAN+rVV10": {"on_each_member's_sign": {"agree": 2, "disagree": 0}, "on_each_pair's_order": {"agree": 1, "disagree": 0}, "mean_difference": -0.0085, "mean_absolute_difference_as_percent_of_the_mean_size": 2.5, "mean_absolute_difference_in_changes_between_members_as_percent_of_their_mean_size": 2.9}, "LDA against r²SCAN+rVV10": {"on_each_member's_sign": {"agree": 2, "disagree": 0}, "on_each_pair's_order": {"agree": 1, "disagree": 0}, "mean_difference": 0.005, "mean_absolute_difference_as_percent_of_the_mean_size": 1.5, "mean_absolute_difference_in_changes_between_members_as_percent_of_their_mean_size": 0.0}, "HSE06 against r²SCAN+rVV10": {"on_each_member's_sign": {"agree": 2, "disagree": 0}, "on_each_pair's_order": {"agree": 1, "disagree": 0}, "mean_difference": 0.0035, "mean_absolute_difference_as_percent_of_the_mean_size": 3.4, "mean_absolute_difference_in_changes_between_members_as_percent_of_their_mean_size": 67.6}}}, {"quantity": "the highest climb to pass the defect, in the harder direction, less the clean wall's barrier, in eV", "methods_and_checks": ["Plane-wave PAW DFT at 0 K in the DFT code. The structures are r²SCAN+rVV10's, and the other methods are single points on those, scaled to their own lattices. These barriers are for a periodic cell, and none has been checked against a measurement. In AlN eight defects' effects on one changed by 100% of their mean size, on average, in a cell of twice the area."], "members": [{"member": "one defect to 82 Å²", "r²SCAN+rVV10": 0.391, "r²SCAN": 0.377, "PBEsol": 0.364, "LDA": 0.381, "HSE06": 0.375}, {"member": "one defect to 123 Å²", "r²SCAN+rVV10": 0.416, "r²SCAN": 0.402, "PBEsol": 0.389, "LDA": 0.405, "HSE06": 0.425}], "agreement": {"margin": 0.02, "all methods": {"on_each_member's_sign": {"agree": 2, "disagree": 0}, "on_each_pair's_order": {"agree": 1, "disagree": 0}}, "r²SCAN against r²SCAN+rVV10": {"on_each_member's_sign": {"agree": 2, "disagree": 0}, "on_each_pair's_order": {"agree": 1, "disagree": 0}, "mean_difference": -0.014, "mean_absolute_difference_as_percent_of_the_mean_size": 3.5, "mean_absolute_difference_in_changes_between_members_as_percent_of_their_mean_size": 0.0}, "PBEsol against r²SCAN+rVV10": {"on_each_member's_sign": {"agree": 2, "disagree": 0}, "on_each_pair's_order": {"agree": 1, "disagree": 0}, "mean_difference": -0.027, "mean_absolute_difference_as_percent_of_the_mean_size": 6.7, "mean_absolute_difference_in_changes_between_members_as_percent_of_their_mean_size": 0.0}, "LDA against r²SCAN+rVV10": {"on_each_member's_sign": {"agree": 2, "disagree": 0}, "on_each_pair's_order": {"agree": 1, "disagree": 0}, "mean_difference": -0.0105, "mean_absolute_difference_as_percent_of_the_mean_size": 2.6, "mean_absolute_difference_in_changes_between_members_as_percent_of_their_mean_size": 4.0}, "HSE06 against r²SCAN+rVV10": {"on_each_member's_sign": {"agree": 2, "disagree": 0}, "on_each_pair's_order": {"agree": 1, "disagree": 0}, "mean_difference": -0.0035, "mean_absolute_difference_as_percent_of_the_mean_size": 3.1, "mean_absolute_difference_in_changes_between_members_as_percent_of_their_mean_size": 100.0}}}]}